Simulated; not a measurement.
{"property": "binding of a point defect to a dislocation", "host": "Ru", "host_structure": "hcp", "dislocation": "prismatic ⟨a⟩ edge dislocation", "burgers_vector": "1/3⟨11-20⟩, 2.69 Å long", "line": "[0001]", "glide_plane": "{1-100}", "defect": "interstitial B", "series": ["Interstitials at the prismatic ⟨a⟩ edge dislocation in Ru, by defect", "Interstitial B at the dislocations of Ru, by dislocation", "Interstitial B at the prismatic ⟨a⟩ edge dislocation in hcp elements, by host"], "definition": "The defect's energy in the perfect crystal less that at its best place found at the core, each over the same cell without it, so that a positive value means attraction. The defect is defined by the atoms added and removed, and may take any shape.", "cell": "A periodic cell of 648 atoms, 8.5 Å long along the line, has two straight dislocations of opposite sign. Each lies 21 Å from the nearest other, and the cell was strained to cancel its mean normal stresses across the line, which leaves shear stresses of up to 0.3 GPa. Like dislocations repeat every 37 Å on a glide plane, which makes a split or spread core narrower than a lone one. One dislocation takes the defect.", "method": "Plane-wave PAW DFT in our DFT code, at 0 K, with no vibrations or spin–orbit coupling. Every run has a cutoff of 330 eV (the middle of its fade, and below the program's default for many elements), with our DFT code's larger frozen core for Ru, and Gaussian smearing of 0.25 eV. PBEsol relaxed the structures, at its own lattice. The values in r²SCAN and RPBE are single points on those, scaled to each one's own volume. Each supercell's energy follows our DFT code's search for lower electronic states, magnetic ones included. The reference is a perfect supercell of 256 atoms with the same length along the line. Forces are under 0.02 eV/Å, with the atoms over 11 Å across the line from the defect held, on a 1×1×2 k-mesh that is shifted by a quarter step. Half-shifted meshes of 2×2×7 and 3×3×7 in the two cells, run from the same moments with no new search, change PBEsol's binding by +0.09 eV, which is added to each method's value. They also decide between places within 0.08 eV.", "search": "At the core the learned potential PET-MAD made 72 relaxations, from unlike hollows and other places and from random leaps. DFT relaxed 3 structures: the lowest of those. The perfect crystal was searched likewise, with 1 in DFT.", "known_errors": "This kind of calculation narrowly missed its check against measurements. r²SCAN gave 9 of 13 bindings within a factor of 1.5 (median error 18%), while H in Al, N in Fe, O in Ta and Ag in Al were 36 to 70% too weak. Differences between like cases had 13 of 16 signs right, but a median error of 53%, where 50% was allowed. That covers only the hosts Al, Fe, Ni, Cu, Ag, Ta and W. In a test with embedded-atom potentials, this cell bound a vacancy 27% more strongly in Mg and 57% more strongly in Zr than a cell over twice as wide. In 5 DFT repeats, a line at least half as long again changed the binding by 0.015 eV (3%) on average. In 11 random cases, a search twice as wide and from another seed changed none by over 0.03 eV (3%). On nine bindings in Al, Cu, Mo and W, eight of them in smaller cells, r²SCAN in VASP differed by 0.012 eV (2%) on average, and by at most 0.035 eV (9%). On 27 in Al, Nb and Ta it differed by 0.029 eV (4%) on average, and most for Fe, whose moments differed too: by 0.12 eV (14%) in Ta, and by 0.23 eV in Nb, where our DFT code found no binding. In 58 tests of r²SCAN, PBEsol and RPBE on small cells, these settings gave forces within 0.5% of those at 600 eV with the default cores.", "binding_energy_eV": {"PBEsol": 2.2, "r²SCAN": 2.1, "RPBE": 1.9}, "agreement": "All find attraction. They span 0.30 eV, or 15% of their mean size.", "by_place": {"about": "PBEsol's binding at each unlike place that it relaxed, on the relaxations' mesh, plus the finer meshes' change of the best place's binding. So the other rows can be 0.1 eV off.", "columns": ["x from the core's middle (Å)", "y", "the clean site's volume (% over the crystal's)", "nearest atoms", "binding (eV)"], "rows": [[0.5, 0.6, 5.7, "8 Ru at 2.02–2.47 Å", 2.2], [-2.3, 0.7, 3.6, "7 Ru at 2.00–2.46 Å", 1.99], [-0.9, 1.5, 10.6, "7 Ru at 2.02–2.42 Å", 1.97]]}, "structures_in_PBEsol": {"about": "Of the main states. Atoms are given in Å from the guest, with z along the line, and at the core y normal to {1-100}. The crystal's nearest neighbours are 2.66 Å apart. An interstitial's clean site is the six nearest atoms of the clean cell. A Löwdin charge depends on its basis, and suits only a comparison of the two places.", "clean_core": {"atoms_unlike_the_crystal's_by_common_neighbour_analysis_in_4.25_ang_of_line": {"bcc": 1, "other": 9}}, "at_the_core": {"ang_from_the_core's_middle": 0.8, "side": "on the glide plane", "clean_site's_Voronoi_volume_percent_over_the_crystal's": 5.7, "nearest_atoms": "8 Ru at 2.02–2.47 Å", "host_atoms_that_moved_over_0.3_bonds": 0, "Lowdin_charge_e": -0.8, "moment_added_to_the_cell_muB": 0.0, "atoms": ["B 0.00 0.00 0.00", "Ru -1.93 0.60 0.00", "Ru 1.96 0.60 0.00", "Ru 1.17 -1.90 0.00", "Ru -1.31 -1.95 0.00", "Ru 0.11 1.35 2.05", "Ru 0.10 1.36 -2.05", "Ru -0.10 -1.04 2.24", "Ru -0.10 -1.03 -2.24", "Ru 0.04 2.83 0.00", "Ru 2.39 -1.02 2.13", "Ru 2.39 -1.02 -2.13", "Ru -2.54 -1.07 2.12", "Ru -2.54 -1.07 -2.12"]}, "in_the_perfect_crystal": {"nearest_atoms": "6 Ru at 2.01 Å", "host_atoms_that_moved_over_0.3_bonds": 0, "Lowdin_charge_e": -0.7, "moment_added_to_the_cell_muB": 0.0, "atoms": ["B 0.00 0.00 0.00", "Ru 1.44 -0.83 -1.13", "Ru -1.44 0.83 1.13", "Ru 1.44 0.83 1.12", "Ru -1.44 -0.83 -1.12", "Ru 0.00 -1.66 1.13", "Ru 0.00 1.66 -1.13", "Ru -2.72 -1.57 1.07", "Ru 2.72 1.57 -1.07", "Ru 2.72 -1.57 1.07", "Ru 0.00 -3.14 -1.07", "Ru 0.00 3.14 1.07", "Ru -2.72 1.57 -1.07", "Ru 0.00 1.57 3.20", "Ru 1.36 -0.79 3.20", "Ru 0.00 -1.57 -3.20", "Ru -1.36 0.79 -3.20", "Ru 1.36 0.79 -3.20", "Ru -1.36 -0.79 3.20"]}}, "run_times": ["PBEsol relaxation of the host alone in the dipole's cell, with a search for lower electronic states, in our DFT code (648 atoms): 195 s on one H200.", "a search of a defect's sites and shapes, with the learned potential PET-MAD, 2 runs (256 to 648 atoms): 527 to 670 s each on 16 vCPUs (AMD EPYC).", "PBEsol relaxation of the defect in the dipole's cell, with a search for lower electronic states, in our DFT code, 3 runs (649 atoms): 157 to 167 s each on one H200.", "PBEsol single point of the host alone in the dipole's cell, on a finer mesh, in our DFT code (648 atoms): 81 s on one H200.", "PBEsol single point of the defect in the dipole's cell, on a finer mesh, in our DFT code (649 atoms): 78 s on one H200.", "r²SCAN single point of the defect in the dipole's cell, with a search for lower electronic states, in our DFT code (649 atoms): 253 s on one H200.", "r²SCAN single point of the host alone in the dipole's cell, with a search for lower electronic states, in our DFT code (648 atoms): 259 s on one H200.", "RPBE single point of the defect in the dipole's cell, with a search for lower electronic states, in our DFT code (649 atoms): 138 s on one H200.", "RPBE single point of the host alone in the dipole's cell, with a search for lower electronic states, in our DFT code (648 atoms): 136 s on one H200.", "PBEsol relaxation of the host alone in the perfect supercell, with a search for lower electronic states, in our DFT code (256 atoms): 602 s on 16 vCPUs (AMD EPYC).", "PBEsol relaxation of the defect in the perfect supercell, with a search for lower electronic states, in our DFT code (257 atoms): 698 s on 16 vCPUs (AMD EPYC).", "PBEsol single point of the host alone in the perfect supercell, on a finer mesh, in our DFT code (256 atoms): 25 s on one H200.", "PBEsol single point of the defect in the perfect supercell, on a finer mesh, in our DFT code (257 atoms): 27 s on one H200.", "r²SCAN single point of the defect in the perfect supercell, with a search for lower electronic states, in our DFT code (257 atoms): 1,014 s on 16 vCPUs (AMD EPYC).", "r²SCAN single point of the host alone in the perfect supercell, with a search for lower electronic states, in our DFT code (256 atoms): 907 s on 16 vCPUs (AMD EPYC).", "RPBE single point of the defect in the perfect supercell, with a search for lower electronic states, in our DFT code (257 atoms): 588 s on 16 vCPUs (AMD EPYC).", "RPBE single point of the host alone in the perfect supercell, with a search for lower electronic states, in our DFT code (256 atoms): 582 s on 16 vCPUs (AMD EPYC)."]}